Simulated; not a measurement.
{"series": "Reactions of TiCpCl3 in the gas: exchange at Ti–Cp", "what_changes": "the other molecule", "about": "These values are gathered from the members' own records, and the series may have further members that aren't given here. A pair of members is compared in the methods that have both. The methods disagree on it if two put it in opposite orders, each by more than any stated margin, and it's otherwise too close to tell if one is within that margin. Signs are counted likewise. A percentage is null where the mean size is within the margin. Agreement between methods doesn't show that they're right.", "quantities": [{"quantity": "the reaction's enthalpy at 298 K, in kJ/mol", "methods_and_checks": ["Single points in def2-TZVPD in PySCF, on ωB97X-D3(BJ) structures (or in a few cases ωB97X-V's) that the learned potential OrbMol-v2 proposed, with harmonic thermal terms. Each is one reaction of free molecules in the gas, which was listed by rule, and the pair may react faster in another way. Against measurements on small molecules, ωB97M-V missed three of our five marks. Its reaction enthalpies are off by 7 kJ/mol on average (8%) in 27 cases with no transition metal, which passed, and by 20 (24%) in 14 with one, which missed. Its 16 rates of abstraction are off threefold on average, which passed. Its 12 other rates are off twentyfold, and their changes between like cases by 106%, which missed. The worst are its only two of transition metals: Ti(NMe2)4 with NH3 is ten million times too slow, for no known reason, and Fe(CO)4 with H2, which changes spin, 20,000 times too fast. Its 20 activation energies are off by 7 kJ/mol (42%), which missed. In that order CCSD(T), which lacks that Ti case, is off by 6%, 16%, elevenfold, eightfold and 21%. Four more cases have no calculated rate. Nearly all the rates are of silanes and germanes, and none is of Mo, W, Ru, Rh or Ir, nor of an exchange between centres, a silylation, an addition to an oxo or a transfer of O."], "members": [{"member": "TiCpCl3 + Al(CH3)3 → Ti(CH3)Cl3 + Al(CH3)2Cp (Cp is cyclopentadienyl, C5H5)", "note": "Its own record has doubts.", "ωB97M-V": 94.3, "PW6B95-D3(BJ)": 98.1, "PBE0-D3(BJ)": 97.0, "r²SCAN-D4": 92.3}, {"member": "TiCpCl3 + AlCl3 → TiCl4 + AlCpCl2 (Cp is cyclopentadienyl, C5H5)", "ωB97M-V": 85.5, "PW6B95-D3(BJ)": 79.1, "PBE0-D3(BJ)": 76.2, "r²SCAN-D4": 69.3}, {"member": "TiCpCl3 + AlH3 → TiHCl3 + AlH2Cp (Cp is cyclopentadienyl, C5H5)", "note": "Its own record has doubts.", "ωB97M-V": 104.2, "PW6B95-D3(BJ)": 110.3, "PBE0-D3(BJ)": 109.3, "r²SCAN-D4": 107.1}, {"member": "TiCpCl3 + CH3OH → Ti(CH3O)Cl3 + CpH (Cp is cyclopentadienyl, C5H5)", "note": "Its own record has doubts.", "ωB97M-V": 12.3, "PW6B95-D3(BJ)": 20.5, "PBE0-D3(BJ)": 14.8, "r²SCAN-D4": 0.6}, {"member": "TiCpCl3 + HCOOH → Ti(HCOO)Cl3 + CpH (Cp is cyclopentadienyl, C5H5)", "ωB97M-V": 52.1, "PW6B95-D3(BJ)": 60.6, "PBE0-D3(BJ)": 56.8, "r²SCAN-D4": 37.0}, {"member": "TiCpCl3 + HCl → TiCl4 + CpH (Cp is cyclopentadienyl, C5H5)", "ωB97M-V": 34.5, "PW6B95-D3(BJ)": 38.4, "PBE0-D3(BJ)": 31.4, "r²SCAN-D4": 18.2}, {"member": "TiCpCl3 + HI → TiCl3I + CpH (Cp is cyclopentadienyl, C5H5)", "ωB97M-V": 49.1, "PW6B95-D3(BJ)": 46.1, "PBE0-D3(BJ)": 38.9, "r²SCAN-D4": 29.0}, {"member": "TiCpCl3 + N2H4 → Ti(NH2NH)Cl3 + CpH (Cp is cyclopentadienyl, C5H5)", "ωB97M-V": 30.5, "PW6B95-D3(BJ)": 39.3, "PBE0-D3(BJ)": 32.0, "r²SCAN-D4": 21.9}, {"member": "TiCpCl3 + SiH4 → Ti(SiH3)Cl3 + CpH (Cp is cyclopentadienyl, C5H5)", "ωB97M-V": 180.9, "PW6B95-D3(BJ)": 192.6, "PBE0-D3(BJ)": 182.2, "r²SCAN-D4": 189.9}], "agreement": {"margin": 4.0, "all methods": {"on_each_member's_sign": {"agree": 8, "disagree": 0, "too_close_to_tell": 1}, "on_each_pair's_order": {"agree": 34, "disagree": 0, "too_close_to_tell": 2}}, "PW6B95-D3(BJ) against ωB97M-V": {"on_each_member's_sign": {"agree": 9, "disagree": 0}, "on_each_pair's_order": {"agree": 34, "disagree": 0, "too_close_to_tell": 2}, "mean_difference": 4.62, "mean_absolute_difference_as_percent_of_the_mean_size": 9.4, "mean_absolute_difference_in_changes_between_members_as_percent_of_their_mean_size": 11.6}, "PBE0-D3(BJ) against ωB97M-V": {"on_each_member's_sign": {"agree": 9, "disagree": 0}, "on_each_pair's_order": {"agree": 34, "disagree": 0, "too_close_to_tell": 2}, "mean_difference": -0.533, "mean_absolute_difference_as_percent_of_the_mean_size": 6.3, "mean_absolute_difference_in_changes_between_members_as_percent_of_their_mean_size": 11.0}, "r²SCAN-D4 against ωB97M-V": {"on_each_member's_sign": {"agree": 8, "disagree": 0, "too_close_to_tell": 1}, "on_each_pair's_order": {"agree": 34, "disagree": 0, "too_close_to_tell": 2}, "mean_difference": -8.68, "mean_absolute_difference_as_percent_of_the_mean_size": 15.8, "mean_absolute_difference_in_changes_between_members_as_percent_of_their_mean_size": 19.9}}}, {"quantity": "the enthalpy of the fastest path's highest saddle over the free reactants at 298 K, in kJ/mol", "methods_and_checks": ["Single points in def2-TZVPD in PySCF, on ωB97X-D3(BJ) structures (or in a few cases ωB97X-V's) that the learned potential OrbMol-v2 proposed, with harmonic thermal terms. Each is one reaction of free molecules in the gas, which was listed by rule, and the pair may react faster in another way. Against measurements on small molecules, ωB97M-V missed three of our five marks. Its reaction enthalpies are off by 7 kJ/mol on average (8%) in 27 cases with no transition metal, which passed, and by 20 (24%) in 14 with one, which missed. Its 16 rates of abstraction are off threefold on average, which passed. Its 12 other rates are off twentyfold, and their changes between like cases by 106%, which missed. The worst are its only two of transition metals: Ti(NMe2)4 with NH3 is ten million times too slow, for no known reason, and Fe(CO)4 with H2, which changes spin, 20,000 times too fast. Its 20 activation energies are off by 7 kJ/mol (42%), which missed. In that order CCSD(T), which lacks that Ti case, is off by 6%, 16%, elevenfold, eightfold and 21%. Four more cases have no calculated rate. Nearly all the rates are of silanes and germanes, and none is of Mo, W, Ru, Rh or Ir, nor of an exchange between centres, a silylation, an addition to an oxo or a transfer of O."], "members": [{"member": "TiCpCl3 + Al(CH3)3 → Ti(CH3)Cl3 + Al(CH3)2Cp (Cp is cyclopentadienyl, C5H5)", "note": "Its own record has doubts.", "ωB97M-V": 156.8, "PW6B95-D3(BJ)": 132.8, "PBE0-D3(BJ)": 139.4, "r²SCAN-D4": 135.0}, {"member": "TiCpCl3 + AlCl3 → TiCl4 + AlCpCl2 (Cp is cyclopentadienyl, C5H5)", "ωB97M-V": 90.7, "PW6B95-D3(BJ)": 80.3, "PBE0-D3(BJ)": 73.6, "r²SCAN-D4": 69.5}, {"member": "TiCpCl3 + AlH3 → TiHCl3 + AlH2Cp (Cp is cyclopentadienyl, C5H5)", "note": "Its own record has doubts.", "ωB97M-V": 28.4, "PW6B95-D3(BJ)": 17.8, "PBE0-D3(BJ)": 22.4, "r²SCAN-D4": 25.3}, {"member": "TiCpCl3 + CH3OH → Ti(CH3O)Cl3 + CpH (Cp is cyclopentadienyl, C5H5)", "note": "Its own record has doubts.", "ωB97M-V": 105.3, "PW6B95-D3(BJ)": 108.0, "PBE0-D3(BJ)": 91.2, "r²SCAN-D4": 71.9}, {"member": "TiCpCl3 + HCOOH → Ti(HCOO)Cl3 + CpH (Cp is cyclopentadienyl, C5H5)", "ωB97M-V": 136.6, "PW6B95-D3(BJ)": 133.7, "PBE0-D3(BJ)": 116.8, "r²SCAN-D4": 91.7}, {"member": "TiCpCl3 + HCl → TiCl4 + CpH (Cp is cyclopentadienyl, C5H5)", "ωB97M-V": 154.7, "PW6B95-D3(BJ)": 144.5, "PBE0-D3(BJ)": 128.3, "r²SCAN-D4": 113.6}, {"member": "TiCpCl3 + HI → TiCl3I + CpH (Cp is cyclopentadienyl, C5H5)", "ωB97M-V": 162.7, "PW6B95-D3(BJ)": 137.6, "PBE0-D3(BJ)": 131.9, "r²SCAN-D4": 127.9}, {"member": "TiCpCl3 + N2H4 → Ti(NH2NH)Cl3 + CpH (Cp is cyclopentadienyl, C5H5)", "ωB97M-V": 95.2, "PW6B95-D3(BJ)": 92.8, "PBE0-D3(BJ)": 77.0, "r²SCAN-D4": 64.2}, {"member": "TiCpCl3 + SiH4 → Ti(SiH3)Cl3 + CpH (Cp is cyclopentadienyl, C5H5)", "ωB97M-V": 272.8, "PW6B95-D3(BJ)": 258.4, "PBE0-D3(BJ)": 242.2, "r²SCAN-D4": 244.2}], "agreement": {"margin": 4.0, "all methods": {"on_each_member's_sign": {"agree": 9, "disagree": 0}, "on_each_pair's_order": {"agree": 29, "disagree": 4, "too_close_to_tell": 3}}, "PW6B95-D3(BJ) against ωB97M-V": {"on_each_member's_sign": {"agree": 9, "disagree": 0}, "on_each_pair's_order": {"agree": 32, "disagree": 1, "too_close_to_tell": 3}, "mean_difference": -10.8, "mean_absolute_difference_as_percent_of_the_mean_size": 8.5, "mean_absolute_difference_in_changes_between_members_as_percent_of_their_mean_size": 14.6}, "PBE0-D3(BJ) against ωB97M-V": {"on_each_member's_sign": {"agree": 9, "disagree": 0}, "on_each_pair's_order": {"agree": 32, "disagree": 1, "too_close_to_tell": 3}, "mean_difference": -20.0, "mean_absolute_difference_as_percent_of_the_mean_size": 15.0, "mean_absolute_difference_in_changes_between_members_as_percent_of_their_mean_size": 12.4}, "r²SCAN-D4 against ωB97M-V": {"on_each_member's_sign": {"agree": 9, "disagree": 0}, "on_each_pair's_order": {"agree": 32, "disagree": 2, "too_close_to_tell": 2}, "mean_difference": -28.9, "mean_absolute_difference_as_percent_of_the_mean_size": 21.6, "mean_absolute_difference_in_changes_between_members_as_percent_of_their_mean_size": 18.9}}}]}